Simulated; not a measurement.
{"property": "nucleation of a metal on a surface: a small cluster, flat against heaped", "metal": "Mo", "atoms": 4, "substrate": "bare RuO₂(110)", "series": ["Mo clusters on bare RuO₂(110), by the number of atoms", "Clusters of 4 atoms on bare RuO₂(110), by the metal", "Clusters of 4 Mo atoms, by the substrate"], "slab": "The slab was cut from the bulk crystal, with 3 trilayers. The lowest is held at the bulk's places. Its cell has 108 atoms. This slab's lowest state is magnetic in r²SCAN+rVV10, and more weakly so in RPBE, which wasn't checked against a measurement.", "method": "Plane-wave PAW DFT, with a dipole correction, a 3×3 k-mesh and 0.15 eV of Gaussian smearing, from which the energies are extrapolated to none. PBEsol (cutoff 510 eV) chose the structures. r²SCAN+rVV10 (570 eV) and RPBE (510 eV) relaxed those again wherever they give a value, with no wider search. All are on r²SCAN+rVV10's lattice. In the DFT code each final energy had a search for lower electronic states with collinear spins, which doesn't try every magnetic order. There is no spin–orbit, zero-point or thermal term, and no vibrations were calculated. The free atom is in each method's lowest state, which needn't be the real atom's.", "search": "The learned potentials PET-MAD-S v1.6.0 and PET-OMat-S v1.0.0 (with D3) and a third one relaxed 522 random, grown and altered starts, some of them as deep as the lone adatom, and any that split or came within 4.3 Å of its periodic image was dropped. PBEsol at 450 eV on a 2×2 k-mesh shifted off Γ began to relax 28 of their low structures, and went on with 6, of which 4 had the full settings. A potential also chose some of the relaxations' steps, but every structure here ends on DFT's own forces (at most 0.06 eV/Å, or 0.08 in the other relaxed methods). In r²SCAN+rVV10 and RPBE the lone adatom is a lower one, at another site or spin than the one that is printed, from a separate search for its diffusion in the same cell. The clusters had no such search, so that is left out of the agreement on the binding's sign.", "definitions": "A cluster is heaped if an atom sits on top of others, or stands over 1.2 Å above one and clearly further from the slab, so an upright one counts. Any other is called flat, and can be tilted, puckered or even three-dimensional. Either may be a saddle. One under which a bond of the slab has parted counts apart, as reacted. Reactions, alloying and defects weren't searched for. But for their difference, the energies are of the lower of flat and heaped, and a positive binding is a gain.", "known_errors": "This method missed our own marks against measurements. In r²SCAN+rVV10, dimers' binding on metals had a median error of 47% (0.09 eV; always guessing the measured median gives 34%), too strong in 6 of 14, with the right sign in 10 of 11 changes over 0.1 eV. Lone atoms' binding, nearly all on metals, had a median error of 26% (0.53 eV; always guessing the measured median gives 15%), too strong in 21 of 26, with the right sign in 48 of 62 changes over 0.1 eV. Whether the flat cluster of six is the lower gave the observed wetting in 50 of 59 pairs, and wrongly said 'wets' in 9 and 'does not wet' in 0, while guessing that metals alone are wetted gets 50. No nitride, silica or passivated face was among these. A search of twice the effort from another seed, on 25 random pairs of this sort, ended over 0.1 eV lower for 8 of 129 structures and as much higher for 1 (by at most 1.2 eV, or 11% of that one's binding against free atoms). It found 6 forms that the first hadn't, and missed 3. With a denser mesh (and a metal one layer thicker) or a wider sheet, the binding per atom of 12 clusters of four against free atoms moved by at most 0.09 eV (2%). Heaped less flat moved by at most 0.11 eV (10% of its mean size), but for one case whose new search missed the lowest heap, by 2.0 eV.", "doubts": ["Some of these results are doubtful; see the notes after them."], "note": "Its flat form's atoms differ in height by 0.9 Å, so that form isn't a level layer.", "energies_eV": {"heaped less flat, for the whole cluster (positive if flat is lower)": {"PBEsol": 0.49, "r²SCAN+rVV10": 0.52}, "binding per atom, against lone adatoms": {"PBEsol": 0.79, "r²SCAN+rVV10": 0.58}, "binding of the last atom, against a lone adatom": {"PBEsol": 0.39, "r²SCAN+rVV10": 0.32}, "energy per atom over the bulk metal": {"PBEsol": 0.91, "r²SCAN+rVV10": 0.87}, "binding per atom, against free atoms": {"PBEsol": 6.21, "r²SCAN+rVV10": 5.12}}, "agreement_on_the_sign": {"heaped less flat, for the whole cluster (positive if flat is lower)": "all 2 methods agree"}, "changes_of_form": ["In RPBE the flat cluster reacted with the surface."], "reacted_over_the_lowest_intact_in_PBEsol_eV": -5.24, "structures_in_PBEsol": {"surface_cell_ang": [[11.25, 0.0], [-4.16, 10.45]], "flat": {"shape": "three-dimensional", "raised_atoms": 0, "distances_between_neighbours_ang": [2.36, 2.4, 3.04], "each_atom's_nearest_in_the_slab_ang": ["O 1.82, O 1.83, O 1.92", "O 1.89, O 1.93", "O 1.92, O 1.94", "O 1.88"], "heights_over_the_clean_slab's_highest_atom_but_H_ang": [0.51, 0.36, 0.43, 1.28], "largest_move_of_a_slab_atom_but_H_ang": 0.69, "bader_charge_e": 4.08, "atoms'_Hirshfeld_moments_muB": [0.0, 0.0, 0.0, 0.0], "moment_of_the_cell_muB": 3.8, "work_function_eV": 4.04, "binding_within_the_cluster_lifted_off_and_frozen_eV": 6.98, "binding_of_that_frozen_cluster_to_the_slab_eV": 17.87, "distance_to_its_periodic_image_ang": 6.4, "atoms_from_its_middle_ang": ["Mo 2.32 1.29 -0.14", "Mo -2.57 0.82 -0.29", "Mo 1.13 -1.50 -0.21", "Mo -0.88 -0.61 0.64"], "nearest_slab_atoms_ang": ["O 4.14 1.20 -0.21", "O 1.58 2.96 -0.24", "O -1.67 -1.86 -0.53", "O -4.25 -0.05 -0.28", "O 1.08 -3.42 -0.32", "O 2.10 0.90 -2.00", "O -1.87 0.60 -2.07", "O 0.70 -1.15 -2.07", "Ru -2.52 2.59 -1.88", "Ru 2.76 -1.01 -1.89", "Ru 3.23 2.58 -2.02", "Ru -3.04 -1.05 -1.81", "Ru -0.41 -2.82 -1.81", "Ru 0.08 0.74 -1.81", "O -4.53 2.40 -1.70", "O 3.33 -2.89 -1.80", "O -0.54 2.61 -1.74", "O -4.31 -0.09 -2.98", "Ru -5.60 0.75 -1.69"]}, "heaped": {"shape": "three-dimensional", "raised_atoms": 1, "distances_between_neighbours_ang": [2.31, 2.48, 2.49, 2.59, 2.99, 3.0], "each_atom's_nearest_in_the_slab_ang": ["O 1.97, O 2.00, O 2.08", "O 3.77", "O 1.91, O 1.99", "O 1.97"], "heights_over_the_clean_slab's_highest_atom_but_H_ang": [0.5, 2.37, 0.45, 0.88], "largest_move_of_a_slab_atom_but_H_ang": 0.45, "bader_charge_e": 3.05, "atoms'_Hirshfeld_moments_muB": [0.0, 0.0, 0.0, 0.0], "moment_of_the_cell_muB": 2.5, "work_function_eV": 4.23, "binding_within_the_cluster_lifted_off_and_frozen_eV": 9.66, "binding_of_that_frozen_cluster_to_the_slab_eV": 14.7, "distance_to_its_periodic_image_ang": 8.6, "atoms_from_its_middle_ang": ["Mo 0.85 1.53 -0.55", "Mo -0.02 0.16 1.32", "Mo -1.55 -0.25 -0.60", "Mo 0.71 -1.44 -0.17"], "nearest_slab_atoms_ang": ["O -3.17 -1.24 -0.76", "O -0.44 -2.88 -0.86", "O 2.75 1.98 -0.87", "O -0.77 -0.50 -2.42", "O 0.61 1.54 -2.54", "O 0.33 3.52 -0.87", "O 1.89 -2.27 -2.00", "Ru 1.25 -0.36 -2.25", "Ru -1.41 1.43 -2.33", "Ru -1.87 -2.19 -2.20", "Ru 1.76 3.18 -2.29", "O -3.38 1.27 -2.17", "Ru 0.77 -3.92 -2.13", "Ru -4.44 -0.38 -2.14", "O -3.15 -1.28 -3.41"]}, "reacted": {"shape": "planar", "distances_between_neighbours_ang": [2.62, 2.86, 2.99, 3.21], "each_atom's_nearest_in_the_slab_ang": ["O 1.88, O 1.91, O 1.96", "O 1.89, O 1.90, O 1.96", "O 1.86, O 1.89, O 1.95, O 1.99", "O 1.94, O 2.00, O 2.04"], "heights_over_the_clean_slab's_highest_atom_but_H_ang": [0.6, 0.54, 0.7, 0.48], "slab_bonds_parted": {"O–Ru": 6}, "largest_move_of_a_slab_atom_but_H_ang": 3.23, "bader_charge_e": 6.11, "atoms'_Hirshfeld_moments_muB": [0.0, 0.0, 0.0, 0.0], "moment_of_the_cell_muB": 4.3, "work_function_eV": 4.58, "distance_to_its_periodic_image_ang": 7.0, "atoms_from_its_middle_ang": ["Mo 0.18 -1.94 0.02", "Mo 2.07 0.38 -0.04", "Mo -2.22 -0.39 0.12", "Mo -0.03 1.95 -0.10"], "nearest_slab_atoms_ang": ["O -4.04 -0.63 -0.16", "O 0.63 -3.75 -0.27", "O 1.11 1.28 1.32", "O -1.06 -1.29 1.32", "O 3.89 0.80 -0.37", "O -1.94 1.53 0.30", "O 1.84 0.28 -1.98", "O 0.43 -1.74 -1.92", "O -2.14 0.04 -1.83", "O -0.80 2.07 -1.98", "Ru 0.37 3.68 -1.73", "Ru -0.80 -3.33 -1.79", "Ru -0.15 0.16 -1.83", "Ru -3.16 -1.71 -1.78", "Ru 2.83 2.01 -1.78", "Ru 2.44 -1.65 -1.76", "Ru -2.79 1.95 -1.82", "O 4.39 -1.48 -1.64"]}}, "lone_adatom": {"binding_against_the_free_atom_eV": {"PBEsol": 5.42, "r²SCAN+rVV10": 4.54, "RPBE": 4.49}, "in_PBEsol": {"each_atom's_nearest_in_the_slab_ang": ["O 1.91, O 1.92, O 1.92"], "heights_over_the_clean_slab's_highest_atom_but_H_ang": [0.0], "largest_move_of_a_slab_atom_but_H_ang": 0.43, "bader_charge_e": 1.55, "atoms'_Hirshfeld_moments_muB": [0.5], "moment_of_the_cell_muB": 1.9, "work_function_eV": 5.1}}, "free_atom's_unpaired_electrons": {"PBEsol": 6.0, "r²SCAN+rVV10": 6.0, "RPBE": 6.0}, "bulk_metal_cohesive_energy_eV": {"PBEsol": 7.12, "r²SCAN+rVV10": 5.99, "RPBE": 5.65}, "clean_slab_in_PBEsol": {"work_function_eV": 5.39}, "other_runs": "Those of the lone adatom, the clean slab and the other references are in this pair's record of two atoms, and each smaller cluster's in its own.", "notes_on_the_results": {"doubts": ["Under the lone adatom, the slab's own moment changed by -5 μB in PBEsol.", "With 2 Mo, a flat structure that was about 2.1 eV lower on the rough settings didn't keep that form as it was relaxed further. So the flat one that is left lies high, and the energies that would rest on it are left out.", "With 1, 2, 3 and 4 Mo a reacted structure lies lower in PBEsol, so the intact ones that the energies use are only metastable.", "The clean slab is magnetic in PBEsol, r²SCAN+rVV10 and RPBE, which may be an artefact, and the energies there include whatever of that magnetism the metal quenches."]}, "run_times": ["relaxations with a learned potential, and not DFT, 5 runs (112 atoms): 1 to 41 s each on one shared H100.", "search for a cluster's structures on the learned potential PET-MAD-S v1.6.0 (112 atoms): 1,087 s on 8 vCPUs (Intel Xeon).", "search for a cluster's structures on the learned potential PET-OMat-S v1.0.0 (112 atoms): 1,878 s on 8 vCPUs (AMD EPYC).", "PBEsol points of a first look at a cluster, in the DFT code, 12 runs (112 atoms): 117 to 602 s each on 16 vCPUs (AMD EPYC, Intel Xeon).", "PBEsol points of a first look at a cluster (first steps chosen on PET-MAD-S v1.6.0, corrected to them), in the DFT code, 4 runs (112 atoms): 126 to 457 s each on 16 vCPUs (AMD EPYC, Intel Xeon).", "PBEsol points of a first look at a cluster (first steps chosen on PET-OMat-S v1.0.0, corrected to them), in the DFT code, 4 runs (112 atoms): 359 to 661 s each on 16 vCPUs (AMD EPYC, Intel Xeon).", "PBEsol points that relax a cluster (first steps chosen on PET-MAD-S v1.6.0, corrected to them), in the DFT code (112 atoms): 215 s on 16 vCPUs (Intel Xeon).", "PBEsol points that relax a cluster, in the DFT code, 2 runs (112 atoms): 176 to 274 s each on 16 vCPUs (AMD EPYC).", "PBEsol points that relax a cluster (first steps chosen on PET-OMat-S v1.0.0, corrected to them), in the DFT code (112 atoms): 1,141 s on 16 vCPUs (Intel Xeon).", "PBEsol points that relax a cluster, with the search for lower states (first steps chosen on PET-MAD-S v1.6.0, corrected to them), in the DFT code, 2 runs (112 atoms): 421 to 776 s each on 32 vCPUs (AMD EPYC).", "PBEsol points that relax a cluster, with the search for lower states, in the DFT code, 2 runs (112 atoms): 747 to 1,254 s each on 32 vCPUs (AMD EPYC, Intel Xeon).", "search for a cluster's structures at the lone adatom's depth, on the learned potential PET-MAD-S v1.6.0 (112 atoms): 301 s on 16 vCPUs (Intel Xeon).", "search for a cluster's structures at the lone adatom's depth, on the learned potential PET-OMat-S v1.0.0 (112 atoms): 246 s on 16 vCPUs (Intel Xeon).", "PBEsol points of a first look at a cluster (first steps chosen on PET-MAD-S v1.6.0, corrected to them), in the DFT code, 3 runs (112 atoms): 24 to 35 s each on one H100.", "PBEsol points of a first look at a cluster (first steps chosen on PET-OMat-S v1.0.0, corrected to them), in the DFT code, 5 runs (112 atoms): 27 to 43 s each on one H100.", "PBEsol points that relax a cluster (first steps chosen on PET-OMat-S v1.0.0, corrected to them), in the DFT code (112 atoms): 83 s on one H100.", "r²SCAN+rVV10 points that relax a cluster, with the search for lower states (first steps chosen on PET-MAD-S v1.6.0, corrected to them), in the DFT code, 2 runs (112 atoms): 887 to 1,103 s each on 32 vCPUs (AMD EPYC, Intel Xeon).", "RPBE points that relax a cluster, with the search for lower states (first steps chosen on PET-MAD-S v1.6.0, corrected to them), in the DFT code, 2 runs (112 atoms): 427 to 840 s each on 32 vCPUs (AMD EPYC).", "PBEsol single points of a cluster lifted off its slab, with the search for lower states, in the DFT code, 2 runs (4 atoms): 45 to 91 s each on 8 vCPUs (AMD EPYC, Intel Xeon)."]}